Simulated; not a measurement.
{"series": "The 180° wall on (010), with the tetragonal pattern reversed and the polar layers in register, which is locally Pbca, moving so that the threefold oxygens pass through the cations' plane, into the next tetrahedron along c, in Hf₀.₅Zr₀.₅O₂ (ordered, in planes that alternate along c), with Si in place of Hf, neutral, at (0, 0, 0) of the non-polar parent's cell", "what_changes": "the biaxial strain", "about": "These values are gathered from the members' own records, and the series may have further members that aren't given here. A pair of members is compared in the methods that have both. The methods disagree on it if two put it in opposite orders, each by more than any stated margin, and it's otherwise too close to tell if one is within that margin. Signs are counted likewise. A percentage is null where the mean size is within the margin. Agreement between methods doesn't show that they're right.", "quantities": [{"quantity": "the defect's binding energy to the wall, in eV", "methods_and_checks": ["Plane-wave PAW DFT at 0 K in the DFT code. The structures are r²SCAN+rVV10's, and the other methods are single points on those, scaled to their own lattices. No measured binding energy was found. In cells of 1.5 to 2.25 times the area, those of 54 cases in wurtzites changed on average by 7% of their mean size (one more took another form), three in PbTiO₃ by 27% and nine in HfO₂ by 23%."], "members": [{"member": "0%", "r²SCAN": 0.013, "LDA": 0.011, "HSE06": 0.013}, {"member": "+1%", "r²SCAN": -0.035, "PBEsol": -0.028, "LDA": -0.027}]}, {"quantity": "the barrier of the step through the defect, as the mean of its two directions, less the clean wall's, in eV", "methods_and_checks": ["Plane-wave PAW DFT at 0 K in the DFT code. The structures are r²SCAN+rVV10's, and the other methods are single points on those, scaled to their own lattices. These barriers are for a periodic cell, and none has been checked against a measurement. In AlN eight defects' effects on one changed by 100% of their mean size, on average, in a cell of twice the area."], "members": [{"member": "0%", "r²SCAN+rVV10": -0.14, "r²SCAN": -0.161, "PBEsol": -0.176, "LDA": -0.201, "HSE06": -0.217}, {"member": "+1%", "note": "Band 2 has more humps than its images resolve, so a lower form or path may have been missed. Band 3 has more humps than its images resolve, so a lower form or path may have been missed.", "r²SCAN+rVV10": 0.095, "r²SCAN": 0.057, "PBEsol": 0.122, "LDA": 0.157, "HSE06": 0.016}], "agreement": {"margin": 0.02, "all methods": {"on_each_member's_sign": {"agree": 1, "disagree": 0, "too_close_to_tell": 1}, "on_each_pair's_order": {"agree": 1, "disagree": 0}}, "r²SCAN against r²SCAN+rVV10": {"on_each_member's_sign": {"agree": 2, "disagree": 0}, "on_each_pair's_order": {"agree": 1, "disagree": 0}, "mean_difference": -0.0295, "mean_absolute_difference_as_percent_of_the_mean_size": 25.1, "mean_absolute_difference_in_changes_between_members_as_percent_of_their_mean_size": 7.2}, "PBEsol against r²SCAN+rVV10": {"on_each_member's_sign": {"agree": 2, "disagree": 0}, "on_each_pair's_order": {"agree": 1, "disagree": 0}, "mean_difference": -0.0045, "mean_absolute_difference_as_percent_of_the_mean_size": 26.8, "mean_absolute_difference_in_changes_between_members_as_percent_of_their_mean_size": 26.8}, "LDA against r²SCAN+rVV10": {"on_each_member's_sign": {"agree": 2, "disagree": 0}, "on_each_pair's_order": {"agree": 1, "disagree": 0}, "mean_difference": 0.0005, "mean_absolute_difference_as_percent_of_the_mean_size": 52.3, "mean_absolute_difference_in_changes_between_members_as_percent_of_their_mean_size": 52.3}, "HSE06 against r²SCAN+rVV10": {"on_each_member's_sign": {"agree": 1, "disagree": 0, "too_close_to_tell": 1}, "on_each_pair's_order": {"agree": 1, "disagree": 0}, "mean_difference": -0.078, "mean_absolute_difference_as_percent_of_the_mean_size": 66.4, "mean_absolute_difference_in_changes_between_members_as_percent_of_their_mean_size": 0.9}}}, {"quantity": "the highest climb to pass the defect, in the harder direction, less the clean wall's barrier, in eV", "methods_and_checks": ["Plane-wave PAW DFT at 0 K in the DFT code. The structures are r²SCAN+rVV10's, and the other methods are single points on those, scaled to their own lattices. These barriers are for a periodic cell, and none has been checked against a measurement. In AlN eight defects' effects on one changed by 100% of their mean size, on average, in a cell of twice the area."], "members": [{"member": "0%", "r²SCAN+rVV10": 0.414, "r²SCAN": 0.419, "PBEsol": 0.359, "LDA": 0.348, "HSE06": 0.414}, {"member": "+1%", "note": "Band 2 has more humps than its images resolve, so a lower form or path may have been missed. Band 3 has more humps than its images resolve, so a lower form or path may have been missed.", "r²SCAN+rVV10": 0.621, "r²SCAN": 0.554, "PBEsol": 0.493, "LDA": 0.555, "HSE06": 0.474}], "agreement": {"margin": 0.02, "all methods": {"on_each_member's_sign": {"agree": 2, "disagree": 0}, "on_each_pair's_order": {"agree": 1, "disagree": 0}}, "r²SCAN against r²SCAN+rVV10": {"on_each_member's_sign": {"agree": 2, "disagree": 0}, "on_each_pair's_order": {"agree": 1, "disagree": 0}, "mean_difference": -0.031, "mean_absolute_difference_as_percent_of_the_mean_size": 7.0, "mean_absolute_difference_in_changes_between_members_as_percent_of_their_mean_size": 34.8}, "PBEsol against r²SCAN+rVV10": {"on_each_member's_sign": {"agree": 2, "disagree": 0}, "on_each_pair's_order": {"agree": 1, "disagree": 0}, "mean_difference": -0.0915, "mean_absolute_difference_as_percent_of_the_mean_size": 17.7, "mean_absolute_difference_in_changes_between_members_as_percent_of_their_mean_size": 35.3}, "LDA against r²SCAN+rVV10": {"on_each_member's_sign": {"agree": 2, "disagree": 0}, "on_each_pair's_order": {"agree": 1, "disagree": 0}, "mean_difference": -0.066, "mean_absolute_difference_as_percent_of_the_mean_size": 12.8, "mean_absolute_difference_in_changes_between_members_as_percent_of_their_mean_size": 0.0}, "HSE06 against r²SCAN+rVV10": {"on_each_member's_sign": {"agree": 2, "disagree": 0}, "on_each_pair's_order": {"agree": 1, "disagree": 0}, "mean_difference": -0.0735, "mean_absolute_difference_as_percent_of_the_mean_size": 14.2, "mean_absolute_difference_in_changes_between_members_as_percent_of_their_mean_size": 71.0}}}]}